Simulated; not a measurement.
{"series": "Adsorption of Cl on anatase TiO₂(001)", "what_changes": "how the surface is ended", "about": "These values are gathered from the members' own records, and the series may have further members that aren't given here. A pair of members is compared in the methods that have both. The methods disagree on it if two put it in opposite orders, each by more than any stated margin, and it's otherwise too close to tell if one is within that margin. Signs are counted likewise. A percentage is null where the mean size is within the margin. Agreement between methods doesn't show that they're right.", "quantities": [{"quantity": "adsorption energy, in eV", "methods_and_checks": ["Plane-wave PAW DFT, with one adsorbate in a periodic slab's cell. A learned potential proposed the poses, r²SCAN+rVV10 relaxed the best, and the other functionals took its lowest structure, which they relaxed again on metals and left as it was elsewhere, so another form may be lower in them. Each value is for the lowest structure found in which the adsorbate stays whole, counted from the clean slab and the free adsorbate, and is negative for binding. A member that reacted in every start, or in effect in its lowest structure, is missing. Reactions weren't searched for and no barrier was calculated, so a member with no remark on a lower product may be only metastable too. Members can also differ in their cell, as each one's coverage shows, and unlike surfaces in their slab's thickness and in how fully they're ended."], "members": [{"member": "bare anatase TiO₂(001)", "note": "0.8 per nm²; Cl bonded to the surface's Ti at 2.43 Å, with 4 Ti–O bonds of the slab opened; counted from a metastable form of the clean slab; its class is unchecked against measurements", "r²SCAN+rVV10": -1.77, "rev-vdW-DF2": -1.5, "RPBE-D3": -1.33, "HSE06-D3": -1.81, "ωB97M-V": -1.37}, {"member": "fluorinated anatase TiO₂(001), with 4.7 terminal F per nm²", "note": "0.8 per nm²; Cl bonded to the surface's Ti at 2.36 Å; its class is unchecked against measurements; its own record has a doubt", "r²SCAN+rVV10": -0.72, "rev-vdW-DF2": -0.69, "RPBE-D3": -0.43, "HSE06-D3": -0.44, "ωB97M-V": -0.31}, {"member": "hydroxylated anatase TiO₂(001), with 4.7 terminal OH per nm²", "note": "0.8 per nm²; Cl partly bonded to the surface's O at 2.36 Å, hydrogen-bonded; its class is unchecked against measurements", "r²SCAN+rVV10": -0.67, "rev-vdW-DF2": -0.72, "RPBE-D3": -0.6, "HSE06-D3": -0.56, "ωB97M-V": -0.33}], "agreement": {"margin": 0.05, "all methods": {"on_each_member's_sign": {"agree": 3, "disagree": 0}, "on_each_pair's_order": {"agree": 2, "disagree": 0, "too_close_to_tell": 1}}, "rev-vdW-DF2 against r²SCAN+rVV10": {"on_each_member's_sign": {"agree": 3, "disagree": 0}, "on_each_pair's_order": {"agree": 2, "disagree": 0, "too_close_to_tell": 1}, "mean_difference": 0.0833, "mean_absolute_difference_as_percent_of_the_mean_size": 11.1, "mean_absolute_difference_in_changes_between_members_as_percent_of_their_mean_size": 29.1}, "RPBE-D3 against r²SCAN+rVV10": {"on_each_member's_sign": {"agree": 3, "disagree": 0}, "on_each_pair's_order": {"agree": 2, "disagree": 0, "too_close_to_tell": 1}, "mean_difference": 0.267, "mean_absolute_difference_as_percent_of_the_mean_size": 25.3, "mean_absolute_difference_in_changes_between_members_as_percent_of_their_mean_size": 33.6}, "HSE06-D3 against r²SCAN+rVV10": {"on_each_member's_sign": {"agree": 3, "disagree": 0}, "on_each_pair's_order": {"agree": 2, "disagree": 0, "too_close_to_tell": 1}, "mean_difference": 0.117, "mean_absolute_difference_as_percent_of_the_mean_size": 13.6, "mean_absolute_difference_in_changes_between_members_as_percent_of_their_mean_size": 29.1}, "ωB97M-V against r²SCAN+rVV10": {"on_each_member's_sign": {"agree": 3, "disagree": 0}, "on_each_pair's_order": {"agree": 2, "disagree": 0, "too_close_to_tell": 1}, "mean_difference": 0.383, "mean_absolute_difference_as_percent_of_the_mean_size": 36.4, "mean_absolute_difference_in_changes_between_members_as_percent_of_their_mean_size": 6.4}}}]}